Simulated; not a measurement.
{"material": "I4/mcm Ta₂B(001) on P4/nmm LaOF(001)", "family": "metals on semiconductors and insulators", "design": {"substrate": "LaOF", "film": "Ta2B", "fit": 1}, "method": "One abrupt interface between two stoichiometric slabs in vacuum, at 0 K, with the film strained to the substrate. Indices are on the axes of each space group's standard setting. Each crystal was relaxed beforehand in r²SCAN+rVV10 in VASP. The learned potential PET-MAD ranked its faces and endings, and with D3 chose the arrangement, and but for magnetic metals and some other magnets set the film's thinning and inner displacements and each slab's far face, which DFT holds as they are. r²SCAN+rVV10 in our DFT code (PAW, 480 eV, dipole correction) relaxed up to 6 Å on each side of the interface, and the same atoms of each slab alone, for up to three pairs of endings. The values are those of the pair with the highest work of separation less the cost of its two cuts, which is the potential's less what the bare slabs gain in DFT. Band edges are those of the unstrained bulk crystals in HSE06, plus any spin–orbit shift from r²SCAN in VASP, lined up by the atoms' potentials in each slab's middle, and followed to the interface along any field there.", "check_against_measurements": {"summary": "The barriers were compared with published measurements on 249 pairs, whatever face was measured and with a pair's two barriers related by its measured gap, and were 0.45 eV off for electrons and 0.53 for holes (root mean square), with the largest misses on wide gaps. Their differences between two substrates under one metal beat predicting none, though for electrons only narrowly without the gaps of over 5 eV, but those between two metals on one substrate didn't: they were 0.44 eV off against 0.38, though 70% of those measured at 0.2 eV or more had the right sign. The works were compared with those of 62 pairs, mostly from liquid drops on ceramics or glass and then raised by 28% (the median by which the solid metals' calculated surface energies exceed their liquids' measured surface tensions), and were 0.76 J/m² too high on average, most of all on nitrides, SiC and diamond, and their differences were worse than predicting none (1.04 against 0.54 J/m²). The dipole is unchecked. Where two metals' barriers were calculated to differ by 0.65 eV or more, the measured difference was typically a third of that, so a ranking of metals is the calculation's, and may not hold in real contacts. The 25 electron barriers that were calculated at 0.6 eV or less, with 1.5 eV or more for holes, were 0.5 eV too low on average. About a fifth of the library was added after this comparison: most of its magnets, ordered alloys and semimetals, every crystal of over 24 atoms, and those with Pr, Nd or a noble gas. Eleven electron barriers with those metals, seven of them Cr's, were then 0.77 eV off, or 0.43 without Cr on BN, which was 2.2 eV too low. Three more were stopped unfinished.", "properties": {"electron barrier": {"bar": "missed, with an error in a change of substrate of 0.63 eV, against a bar of 0.40 and 1.31 for predicting no change", "least_change_taken_as_resolved": "0.65 eV"}, "hole barrier": {"bar": "missed, with an error in a change of substrate of 0.80 eV, against a bar of 0.40 and 1.71 for predicting no change", "least_change_taken_as_resolved": "0.8 eV"}}, "failed": {"a barrier's change between two metals on one substrate": "an error of 0.44 eV, against a bar of 0.40 and 0.38 for predicting no change", "work of separation": "an error in a change of 1.04 J/m², against a bar of 0.45 and 0.54 for predicting no change"}}, "known_limit": "Against measurements of liquid metals on crystals with a gap, this method's works of separation did worse than predicting no change. They are those of ideal, clean faces, and can be many times the measured ones, above all on diamond, SiC and nitrides.", "warnings": ["Nothing tests how far the two crystals would react in time, or whether this interface could be grown. Other faces, endings or oxygen contents can give very different values."], "caution": "Some of these results are doubtful; see the notes after them.", "substrate": {"formula": "LaOF", "space_group": "P4/nmm", "lattice_lengths_A": [4.059, 4.059, 5.797], "face": "(001)", "cells_in_the_ending": 1, "outer_planes_before_relaxing": "F, La at 1.6 Å, O₂ at 2.9 Å (the cut goes through a plane of F₂, and leaves it partly filled, with F)", "on_the_relaxed_bare_face": "each element's outermost atom lies at a depth of 0.0 Å for F, 1.3 Å for La and 2.5 Å for O", "hse06_gap_eV": 6.39, "r2scan_rvv10_gap_without_spin_orbit_coupling_eV": 5.02, "spin_orbit_coupling_included": true, "bare_ionisation_energy_eV": 7.66, "bare_electron_affinity_eV": 1.26}, "film": {"formula": "Ta2B", "space_group": "I4/mcm", "lattice_lengths_A": [5.768, 5.768, 4.861], "face": "(001)", "cells_in_the_ending": 1, "outer_planes_before_relaxing": "B, Ta₄ at 1.2 Å, B₂ at 2.4 Å (the cut goes through a plane of B₂, and leaves it partly filled, with B)", "on_the_relaxed_bare_face": "each element's outermost atom lies at a depth of 0.0 Å for B and 0.7 Å for Ta", "note": "The lattice lengths are the unstrained crystal's, and the bare levels the strained film's.", "bare_work_function_eV": 5.24}, "fit": "1 cell of Ta₂B(001) on 2 of LaOF(001), with [100] along [110], in 32.9 Å² and 78 atoms; the film is strained by −0.5% and −0.5% in the plane and +0.5% along its normal", "values": {"electron_barrier_eV": 2.86, "hole_barrier_eV": 3.54, "work_of_separation_J_per_m2": 1.38, "shortest_distance_across_A": 2.09, "interface_dipole_eV": 1.12}, "standard_errors": {"work_of_separation_J_per_m2": 0.04, "electron_barrier_eV": 0.03, "hole_barrier_eV": 0.03, "interface_dipole_eV": 0.08, "shortest_distance_across_A": 0.01}, "definitions": {"electron_barrier_eV": "The substrate's conduction edge less the Fermi level.", "hole_barrier_eV": "The Fermi level less the substrate's valence edge.", "work_of_separation_J_per_m2": "The energy to part the interface into two relaxed slabs, with the film still strained.", "shortest_distance_across_A": "The shortest distance between an atom of the substrate and one of the film.", "interface_dipole_eV": "How far joining raises the film's levels against the substrate's, from where a common vacuum level puts them.", "standard_errors": "Rough allowances for tied endings, a field in a slab, charge in r²SCAN's bands or a semimetal's gap on the k-mesh. They aren't statistical, and leave out the method's own error."}, "search": ["the learned potential PET-MAD, with D3's dispersion, relaxed 30 placings of 3 pairs of endings, and has a work of separation of 1.53 J/m² for this one", "LaOF ends, before relaxing and in one cell of its face, in F, La at 1.6 Å, O₂ at 2.9 Å (the cut goes through a plane of F₂, and leaves it partly filled, with F)", "Ta₂B ends, before relaxing and in one cell of its face, in B, Ta₄ at 1.2 Å, B₂ at 2.4 Å (the cut goes through a plane of B₂, and leaves it partly filled, with B)"], "other_endings": ["in the same DFT with Ta₂B ending in Ta₄, B₂ at 1.2 Å, Ta₄ at 2.4 Å, which ranks 0.09 J/m² behind: electron barrier 2.81 eV, hole barrier 3.59 eV, dipole +0.97 eV and work of separation 1.31 J/m², with a bare work function of 5.04 eV for Ta₂B and Ta–F nearest across (its joined cell's furthest atom, of F, moved 2.69 Å; less sure, for a rearranged joined cell)", "in the same DFT with Ta₂B ending in B₂, Ta₄ at 1.2 Å, B₂ at 2.4 Å, which ranks 0.26 J/m² behind: electron barrier 2.78 eV, hole barrier 3.61 eV, dipole +1.44 eV and work of separation 1.17 J/m², with a bare work function of 5.48 eV for Ta₂B and Ta–F nearest across (its joined cell's furthest atom, of F, moved 0.99 Å)", "another pair of endings ties with the first, in this ranking or in the potential's alone, so its values could have come first"], "bonding": "shortest distance across 2.09 Å (Ta–F, the film's atom first); contacts within 1.17 times their covalent radii and 0.7 Å of both atoms' shortest: Ta–F 9.1 per nm² at 2.09–2.56 Å, B–La 3.0 per nm² at 2.90 Å, Ta–La 3.0 per nm² at 3.53 Å", "structure": {"cell_A": [[4.059, 4.059, 0.0], [-4.059, 4.059, 0.0], [0.0, 0.0, 48.0]], "symbols": "F La O O La F F La O O La F F La O O La F F La O O La F F La O O La F F La O O La F F La O O La F F La O O La F B Ta Ta Ta Ta B B Ta Ta Ta Ta B B Ta Ta Ta Ta B B Ta Ta Ta Ta B B Ta Ta Ta Ta B", "substrate_atoms": 48, "positions_from_the_learned_potential_A": [[-4.03, 4.06, 6.55], [-0.0, 2.02, 7.91], [-0.0, 0.0, 9.3], [-2.03, 6.09, 9.06], [-2.03, 4.06, 10.44], [0.0, 0.0, 12.1], [2.03, 2.03, 12.1], [0.0, 2.03, 13.75], [0.0, 0.0, 15.0], [2.03, 2.03, 15.0], [-2.03, 4.06, 16.26], [0.0, 0.0, 17.9], [2.03, 2.03, 17.9], [0.0, 2.03, 19.54], [0.0, 0.0, 20.8], [2.03, 2.03, 20.8], [-2.03, 4.06, 22.05], [0.0, 0.0, 23.7], [2.03, 2.03, 23.7], [-0.01, 2.03, 25.32], [-0.01, 0.02, 26.61], [2.02, 2.05, 26.52], [-2.02, 4.09, 27.78], [1.02, 2.03, 29.3], [0.03, 4.06, 6.55], [-0.0, 6.08, 7.91], [-0.0, 4.06, 9.3], [2.03, 6.09, 9.06], [2.02, 4.06, 10.44], [0.0, 4.06, 12.1], [-2.03, 2.03, 12.1], [-0.0, 6.09, 13.75], [0.0, 4.06, 15.0], [-2.03, 2.03, 15.0], [2.03, 4.06, 16.26], [0.0, 4.06, 17.9], [-2.03, 2.03, 17.9], [-0.0, 6.09, 19.54], [0.0, 4.06, 20.8], [-2.03, 2.03, 20.8], [2.03, 4.06, 22.05], [0.0, 4.06, 23.7], [-2.03, 2.03, 23.7], [0.01, 6.1, 25.34], [0.01, 4.06, 26.63], [-2.03, 2.03, 26.64], [2.03, 4.02, 27.83], [-0.44, 6.2, 28.82], [-2.02, 2.8, 41.45], [-0.01, 6.2, 40.81], [0.03, 3.46, 40.81], [2.7, 4.82, 40.81], [-2.67, 4.86, 40.82], [2.04, 2.8, 39.54], [-2.02, 2.8, 39.67], [-0.0, 2.15, 38.39], [0.03, 7.52, 38.39], [-1.36, 4.82, 38.39], [1.38, 4.85, 38.39], [-2.02, 2.8, 37.08], [2.04, 2.8, 37.2], [0.01, 6.19, 35.94], [0.01, 3.48, 35.94], [2.72, 4.83, 35.94], [-2.69, 4.83, 35.94], [2.04, 2.8, 34.63], [-2.02, 2.8, 34.85], [-0.01, 2.15, 33.49], [0.04, 7.51, 33.48], [-1.36, 4.8, 33.48], [1.37, 4.85, 33.5], [-2.04, 2.82, 32.16], [2.06, 2.78, 32.33], [0.0, 6.23, 30.83], [0.04, 3.44, 31.06], [2.67, 4.81, 31.17], [-2.71, 4.84, 31.07], [-1.97, 2.79, 30.37]], "relaxed_positions_A": [[-4.03, 4.06, 6.55], [-0.0, 2.02, 7.91], [-0.0, 0.0, 9.3], [-2.03, 6.09, 9.06], [-2.03, 4.06, 10.44], [0.0, 0.0, 12.1], [2.03, 2.03, 12.1], [0.0, 2.03, 13.75], [0.0, 0.0, 15.0], [2.03, 2.03, 15.0], [-2.03, 4.06, 16.26], [0.0, 0.0, 17.9], [2.03, 2.03, 17.9], [0.0, 2.03, 19.54], [0.0, 0.0, 20.8], [2.03, 2.03, 20.8], [-2.03, 4.06, 22.05], [0.0, 0.0, 23.7], [2.03, 2.03, 23.7], [-0.01, 2.03, 25.33], [0.0, 0.01, 26.61], [2.03, 2.04, 26.5], [-2.01, 4.09, 27.8], [1.03, 1.99, 29.29], [0.03, 4.06, 6.55], [-0.0, 6.08, 7.91], [-0.0, 4.06, 9.3], [2.03, 6.09, 9.06], [2.02, 4.06, 10.44], [0.0, 4.06, 12.1], [-2.03, 2.03, 12.1], [0.0, 6.09, 13.75], [0.0, 4.06, 15.0], [-2.03, 2.03, 15.0], [2.03, 4.06, 16.26], [0.0, 4.06, 17.9], [-2.03, 2.03, 17.9], [0.0, 6.09, 19.54], [0.0, 4.06, 20.8], [-2.03, 2.03, 20.8], [2.03, 4.06, 22.05], [0.0, 4.06, 23.7], [-2.03, 2.03, 23.7], [0.02, 6.09, 25.36], [0.02, 4.04, 26.63], [-2.02, 2.02, 26.63], [2.05, 4.0, 27.84], [-0.45, 6.18, 28.83], [-2.04, 2.81, 41.47], [-0.03, 6.21, 40.84], [0.02, 3.47, 40.84], [2.68, 4.82, 40.84], [-2.69, 4.87, 40.84], [2.03, 2.81, 39.57], [-2.03, 2.81, 39.7], [-0.02, 2.16, 38.41], [0.01, 7.53, 38.41], [-1.38, 4.83, 38.41], [1.37, 4.86, 38.41], [-2.03, 2.81, 37.1], [2.02, 2.81, 37.23], [-0.0, 6.2, 35.96], [-0.01, 3.49, 35.96], [2.7, 4.84, 35.96], [-2.71, 4.84, 35.96], [2.02, 2.81, 34.64], [-2.04, 2.82, 34.84], [-0.04, 2.13, 33.54], [0.02, 7.54, 33.53], [-1.36, 4.81, 33.53], [1.33, 4.88, 33.54], [-2.08, 2.84, 32.21], [2.04, 2.8, 32.37], [-0.02, 6.24, 30.87], [0.03, 3.46, 31.13], [2.65, 4.83, 31.22], [-2.75, 4.86, 31.11], [-1.98, 2.81, 30.4]], "largest_force_eV_per_A": 0.015}, "notes_on_the_results": {"warnings": ["LaOF's bare levels, and so the dipole, are those of its partly filled plane, and may be far from a real surface's. So may the line-up, where the crystals hardly bond.", "The joined cell has rearranged, moving an atom of F in LaOF by 2.6 Å, and another search could end elsewhere."]}, "run_times": ["structure search with the learned potential PET-MAD and D3 (78 atoms): 149 s on 16 vCPUs (AMD EPYC).", "r²SCAN+rVV10 potentials and edges of a bulk crystal in our DFT code (6 atoms): 4 s on 16 vCPUs (AMD EPYC).", "HSE06 band edges of a bulk crystal in our DFT code (6 atoms): 8 s on 16 vCPUs (AMD EPYC).", "r²SCAN+rVV10 relaxation of a slab in our DFT code, 7 runs (30 to 78 atoms): 36 to 827 s each on 16 vCPUs (AMD EPYC, Intel Xeon).", "r²SCAN+rVV10 single point of a slab in our DFT code, 7 runs (30 to 78 atoms): 21 to 191 s each on 16 vCPUs (AMD EPYC)."]}